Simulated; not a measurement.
{"material": "4H SiC(11-20) on I-42m Cu₂ZnGeS₄(001)", "family": "junctions of semiconductors and insulators", "design": {"substrate": "Cu2ZnGeS4", "film": "SiC 4H", "fit": 1}, "method": "One abrupt interface between two stoichiometric slabs in vacuum, at 0 K, with the film strained to the substrate. Indices are on the axes of each space group's standard setting. Each crystal was relaxed beforehand in r²SCAN+rVV10 in VASP. The learned potential PET-MAD ranked its faces and endings, and with D3 chose the arrangement, and but for magnetic metals and some other magnets set the film's thinning and inner displacements and each slab's far face, which DFT holds as they are. r²SCAN+rVV10 in our DFT code (PAW, 480 eV, dipole correction) relaxed up to 6 Å on each side of the interface, and the same atoms of each slab alone, for up to three pairs of endings. The values are those of the pair with the highest work of separation less the cost of its two cuts, which is the potential's less what the bare slabs gain in DFT. Band edges are those of the unstrained bulk crystals in HSE06, plus any spin–orbit shift from r²SCAN in VASP, lined up by the atoms' potentials in each slab's middle, and followed to the interface along any field there.", "check_against_measurements": {"summary": "The valence offsets were compared with published measurements on 103 pairs, whatever face was measured, and the conduction offsets on 40, many of them derived from measured gaps. They were 0.91 and 0.93 eV off (root mean square). Half of the valence offsets were within 0.38 eV, but 19 missed by over 1 eV, and the worst by 3.9 eV. Sorted afterwards, those with a face that is said to be made neutral by a partly filled plane, or with a warning of a field, did no better than predicting no change, and those with a gap of over 6 eV were about 1.2 eV off. The work and the dipole are unchecked. About a fifth of the library was added after this comparison: most of its magnets, ordered alloys and semimetals, every crystal of over 24 atoms, and those with Pr, Nd or a noble gas.", "properties": {"valence offset": {"bar": "missed, with a mean error in a change of 0.92 eV, against a bar of 0.35 and 1.76 for predicting no change", "least_change_taken_as_resolved": "0.95 eV"}, "conduction offset": {"bar": "missed, with a mean error in a change of 0.70 eV, against a bar of 0.35 and 1.42 for predicting no change", "least_change_taken_as_resolved": "0.95 eV"}}}, "warnings": ["Nothing tests how far the two crystals would react in time, or whether this interface could be grown. Other faces, endings or oxygen contents can give very different values."], "caution": "Some of these results are doubtful; see the notes after them.", "substrate": {"formula": "Cu2ZnGeS4", "space_group": "I-42m", "lattice_lengths_A": [5.262, 5.262, 10.58], "face": "(001)", "cells_in_the_ending": 1, "outer_planes_before_relaxing": "Cu, S₂ at 1.3 Å, ZnGe at 2.6 Å (the cut goes through a plane of Cu₂, and leaves it partly filled, with Cu)", "on_the_relaxed_bare_face": "each element's outermost atom lies at a depth of 0.0 Å for Cu, 0.3 Å for S, 1.6 Å for Zn and 1.7 Å for Ge", "hse06_gap_eV": 1.66, "r2scan_rvv10_gap_without_spin_orbit_coupling_eV": 0.8, "spin_orbit_coupling_included": true, "bare_ionisation_energy_eV": 5.41, "bare_electron_affinity_eV": 3.75}, "film": {"formula": "SiC", "space_group": "P6_3mc (4H)", "lattice_lengths_A": [3.074, 3.074, 10.063], "face": "(11-20)", "cells_in_the_ending": 1, "outer_planes_before_relaxing": "Si₄C₄, Si₄C₄ at 1.5 Å", "on_the_relaxed_bare_face": "each element's outermost atom lies at a depth of 0.0 Å for C and 0.2 Å for Si", "note": "The lattice lengths are the unstrained crystal's, and the bare levels the strained film's.", "hse06_gap_eV": 3.14, "r2scan_rvv10_gap_without_spin_orbit_coupling_eV": 2.57, "spin_orbit_coupling_included": false, "bare_ionisation_energy_eV": 6.73, "bare_electron_affinity_eV": 3.58}, "fit": "1 cell of SiC(11-20) on 2 of Cu₂ZnGeS₄(001), with [1-100] along [100], in 55.4 Å² and 176 atoms; the film is strained by +4.6% and −1.2% in the plane and −0.1% along its normal", "values": {"valence_offset_eV": -0.1, "conduction_offset_eV": 1.38, "work_of_separation_J_per_m2": 1.21, "shortest_distance_across_A": 1.92, "interface_dipole_eV": 1.21, "alignment": "between types I and II, as the two valence edges are nearly level"}, "standard_errors": {}, "definitions": {"valence_offset_eV": "The film's valence edge less the substrate's.", "conduction_offset_eV": "The film's conduction edge less the substrate's.", "work_of_separation_J_per_m2": "The energy to part the interface into two relaxed slabs, with the film still strained.", "shortest_distance_across_A": "The shortest distance between an atom of the substrate and one of the film.", "interface_dipole_eV": "How far joining raises the film's levels against the substrate's, from where a common vacuum level puts them."}, "search": ["the learned potential PET-MAD, with D3's dispersion, relaxed 32 placings, and has a work of separation of 1.32 J/m² for this one", "Cu₂ZnGeS₄ ends, before relaxing and in one cell of its face, in Cu, S₂ at 1.3 Å, ZnGe at 2.6 Å (the cut goes through a plane of Cu₂, and leaves it partly filled, with Cu)", "SiC ends, before relaxing and in one cell of its face, in Si₄C₄, Si₄C₄ at 1.5 Å"], "other_endings": [], "bonding": "shortest distance across 1.92 Å (C–Cu, the film's atom first); contacts within 1.17 times their covalent radii and 0.7 Å of both atoms' shortest: C–Cu 3.6 per nm² at 1.92–1.96 Å, Si–S 3.6 per nm² at 2.37–2.39 Å", "structure": {"cell_A": [[5.262, 0.0, 0.0], [0.0, 10.525, 0.0], [0.0, 0.0, 57.6]], "symbols": "Cu S S Zn Ge S S Cu Cu S S Zn Ge S S Cu Cu S S Zn Ge S S Cu Cu S S Zn Ge S S Cu Cu S S Zn Ge S S Cu Cu S S Zn Ge S S Cu Cu S S Zn Ge S S Cu Cu S S Zn Ge S S Cu Cu S S Zn Ge S S Cu Cu S S Zn Ge S S Cu Si Si Si Si C C C C Si Si Si Si C C C C Si Si Si Si C C C C Si Si Si Si C C C C Si Si Si Si C C C C Si Si Si Si C C C C Si Si Si Si C C C C Si Si Si Si C C C C Si Si Si Si C C C C Si Si Si Si C C C C Si Si Si Si C C C C Si Si Si Si C C C C", "substrate_atoms": 80, "positions_from_the_learned_potential_A": [[2.62, 0.0, 7.24], [1.22, 1.54, 7.49], [4.03, 3.74, 7.49], [5.26, 0.0, 8.83], [2.63, 2.63, 8.87], [1.36, 3.93, 10.22], [3.9, 1.35, 10.22], [0.0, 2.63, 11.5], [2.63, 0.0, 11.53], [3.99, 3.99, 12.82], [1.28, 1.28, 12.82], [2.63, 2.63, 14.17], [0.0, 0.0, 14.17], [3.99, 1.28, 15.51], [1.28, 3.99, 15.51], [2.63, 0.0, 16.81], [0.0, 2.63, 16.81], [1.36, 1.36, 18.11], [3.91, 3.91, 18.11], [0.0, 0.0, 19.46], [2.63, 2.63, 19.46], [1.36, 3.91, 20.8], [3.91, 1.36, 20.8], [0.0, 2.63, 22.1], [2.63, 0.0, 22.1], [3.99, 3.99, 23.4], [1.28, 1.28, 23.4], [2.63, 2.63, 24.75], [0.0, 0.0, 24.75], [3.99, 1.28, 26.09], [1.28, 3.99, 26.09], [2.62, 0.02, 27.36], [0.02, 2.62, 27.36], [1.37, 1.36, 28.69], [3.94, 3.9, 28.68], [5.07, 0.07, 29.84], [2.71, 2.6, 30.02], [1.41, 3.85, 31.34], [3.92, 1.37, 31.46], [2.18, 5.72, 32.17], [2.62, 5.27, 7.24], [1.22, 6.8, 7.49], [4.03, 9.0, 7.49], [5.26, 5.27, 8.83], [2.63, 7.9, 8.87], [1.36, 9.19, 10.22], [3.9, 6.61, 10.22], [0.0, 7.89, 11.5], [2.63, 5.27, 11.53], [3.99, 9.25, 12.82], [1.28, 6.54, 12.82], [2.63, 7.89, 14.17], [0.0, 5.26, 14.17], [3.99, 6.54, 15.51], [1.28, 9.25, 15.51], [2.63, 5.26, 16.81], [0.0, 7.89, 16.81], [1.36, 6.62, 18.11], [3.91, 9.17, 18.11], [0.0, 5.26, 19.46], [2.63, 7.89, 19.46], [1.36, 9.17, 20.8], [3.91, 6.62, 20.8], [0.0, 7.89, 22.1], [2.63, 5.26, 22.1], [3.99, 9.25, 23.4], [1.28, 6.54, 23.4], [2.63, 7.89, 24.75], [0.0, 5.26, 24.75], [3.99, 6.54, 26.09], [1.28, 9.25, 26.09], [2.63, 5.27, 27.4], [0.03, 7.86, 27.41], [1.39, 6.61, 28.75], [3.83, 9.13, 28.65], [5.26, 5.26, 30.04], [2.62, 7.93, 30.16], [0.9, 9.01, 31.34], [4.03, 6.6, 31.45], [0.74, 0.53, 32.07], [4.11, 8.55, 50.14], [3.78, 3.29, 50.13], [2.39, 5.95, 50.12], [0.24, 0.68, 50.12], [3.92, 6.8, 50.36], [3.97, 1.54, 50.36], [2.25, 4.18, 50.28], [0.38, 9.45, 50.28], [1.32, 8.7, 48.88], [1.31, 3.44, 48.88], [4.82, 6.07, 48.9], [3.07, 0.8, 48.9], [1.3, 6.76, 48.87], [1.34, 1.5, 48.87], [4.84, 4.13, 48.86], [3.05, 9.39, 48.87], [3.96, 8.69, 47.29], [3.94, 3.43, 47.29], [2.19, 6.06, 47.29], [0.44, 0.8, 47.29], [3.95, 6.74, 47.32], [3.94, 1.47, 47.32], [2.18, 4.1, 47.31], [0.45, 9.37, 47.3], [1.32, 8.69, 45.77], [1.31, 3.43, 45.78], [4.82, 6.06, 45.78], [3.07, 0.8, 45.78], [1.31, 6.74, 45.78], [1.32, 1.48, 45.77], [4.82, 4.11, 45.78], [3.08, 9.37, 45.78], [3.95, 8.69, 44.24], [3.94, 3.43, 44.24], [2.19, 6.06, 44.24], [0.44, 0.8, 44.24], [3.94, 6.74, 44.24], [3.94, 1.48, 44.24], [2.18, 4.1, 44.24], [0.44, 9.36, 44.24], [1.32, 8.69, 42.71], [1.31, 3.43, 42.71], [4.82, 6.06, 42.71], [3.07, 0.8, 42.71], [1.31, 6.74, 42.71], [1.31, 1.48, 42.71], [4.81, 4.1, 42.71], [3.08, 9.36, 42.71], [3.95, 8.69, 41.17], [3.94, 3.43, 41.17], [2.19, 6.06, 41.17], [0.44, 0.8, 41.17], [3.94, 6.74, 41.17], [3.94, 1.48, 41.17], [2.18, 4.1, 41.17], [0.44, 9.36, 41.17], [1.32, 8.69, 39.64], [1.31, 3.43, 39.64], [4.82, 6.06, 39.64], [3.07, 0.8, 39.64], [1.31, 6.74, 39.64], [1.31, 1.48, 39.64], [4.81, 4.1, 39.64], [3.08, 9.36, 39.64], [3.95, 8.69, 38.1], [3.94, 3.43, 38.11], [2.18, 6.06, 38.1], [0.45, 0.8, 38.1], [3.94, 6.74, 38.11], [3.95, 1.48, 38.1], [2.18, 4.1, 38.1], [0.45, 9.36, 38.1], [1.33, 8.69, 36.56], [1.3, 3.43, 36.56], [4.81, 6.06, 36.58], [3.08, 0.79, 36.57], [1.31, 6.73, 36.58], [1.32, 1.47, 36.57], [4.8, 4.1, 36.58], [3.09, 9.36, 36.58], [3.96, 8.72, 35.01], [3.93, 3.45, 35.01], [2.18, 6.06, 35.03], [0.46, 0.79, 35.02], [3.92, 6.77, 35.04], [3.98, 1.49, 35.01], [2.18, 4.1, 35.0], [0.45, 9.36, 34.99], [1.47, 8.61, 33.56], [1.15, 3.36, 33.59], [4.93, 6.0, 33.68], [2.98, 0.7, 33.64], [1.3, 6.77, 33.54], [1.35, 1.52, 33.56], [4.84, 4.21, 33.64], [3.06, 9.43, 33.6]], "relaxed_positions_A": [[2.62, 0.0, 7.24], [1.22, 1.54, 7.49], [4.03, 3.74, 7.49], [5.26, 0.0, 8.83], [2.63, 2.63, 8.87], [1.36, 3.93, 10.22], [3.9, 1.35, 10.22], [0.0, 2.63, 11.5], [2.63, 0.0, 11.53], [3.99, 3.99, 12.82], [1.28, 1.28, 12.82], [2.63, 2.63, 14.17], [0.0, 0.0, 14.17], [3.99, 1.28, 15.51], [1.28, 3.99, 15.51], [2.63, 0.0, 16.81], [0.0, 2.63, 16.81], [1.36, 1.36, 18.11], [3.91, 3.91, 18.11], [0.0, 0.0, 19.46], [2.63, 2.63, 19.46], [1.36, 3.91, 20.8], [3.91, 1.36, 20.8], [0.0, 2.63, 22.1], [2.63, 0.0, 22.1], [3.99, 3.99, 23.4], [1.28, 1.28, 23.4], [2.63, 2.63, 24.75], [0.0, 0.0, 24.75], [3.99, 1.28, 26.09], [1.28, 3.99, 26.09], [2.59, 0.04, 27.36], [-0.0, 2.64, 27.37], [1.35, 1.38, 28.67], [3.93, 3.92, 28.67], [5.08, 0.05, 29.84], [2.7, 2.62, 30.04], [1.4, 3.89, 31.36], [3.89, 1.34, 31.44], [2.22, 5.73, 32.2], [2.62, 5.27, 7.24], [1.22, 6.8, 7.49], [4.03, 9.0, 7.49], [5.26, 5.27, 8.83], [2.63, 7.9, 8.87], [1.36, 9.19, 10.22], [3.9, 6.61, 10.22], [0.0, 7.89, 11.5], [2.63, 5.27, 11.53], [3.99, 9.25, 12.82], [1.28, 6.54, 12.82], [2.63, 7.89, 14.17], [0.0, 5.26, 14.17], [3.99, 6.54, 15.51], [1.28, 9.25, 15.51], [2.63, 5.26, 16.81], [0.0, 7.89, 16.81], [1.36, 6.62, 18.11], [3.91, 9.17, 18.11], [0.0, 5.26, 19.46], [2.63, 7.89, 19.46], [1.36, 9.17, 20.8], [3.91, 6.62, 20.8], [0.0, 7.89, 22.1], [2.63, 5.26, 22.1], [3.99, 9.25, 23.4], [1.28, 6.54, 23.4], [2.63, 7.89, 24.75], [0.0, 5.26, 24.75], [3.99, 6.54, 26.09], [1.28, 9.25, 26.09], [2.62, 5.27, 27.4], [0.02, 7.87, 27.41], [1.38, 6.63, 28.72], [3.82, 9.15, 28.61], [5.23, 5.29, 30.04], [2.61, 7.95, 30.12], [0.96, 9.03, 31.33], [4.01, 6.7, 31.38], [0.75, 0.61, 32.04], [4.13, 8.53, 50.22], [3.79, 3.27, 50.21], [2.41, 5.92, 50.2], [0.25, 0.66, 50.2], [3.94, 6.77, 50.44], [3.98, 1.51, 50.44], [2.26, 4.16, 50.36], [0.39, 9.42, 50.36], [1.34, 8.68, 48.96], [1.32, 3.41, 48.96], [4.84, 6.05, 48.98], [3.08, 0.78, 48.98], [1.31, 6.74, 48.95], [1.35, 1.47, 48.95], [4.85, 4.1, 48.94], [3.07, 9.36, 48.94], [3.97, 8.67, 47.37], [3.95, 3.4, 47.37], [2.2, 6.03, 47.37], [0.46, 0.77, 47.37], [3.96, 6.71, 47.4], [3.96, 1.45, 47.4], [2.19, 4.07, 47.38], [0.47, 9.34, 47.38], [1.33, 8.67, 45.85], [1.32, 3.41, 45.85], [4.83, 6.04, 45.86], [3.09, 0.78, 45.86], [1.32, 6.72, 45.85], [1.33, 1.46, 45.85], [4.83, 4.08, 45.85], [3.09, 9.34, 45.86], [3.96, 8.67, 44.32], [3.96, 3.41, 44.32], [2.2, 6.04, 44.32], [0.45, 0.77, 44.32], [3.96, 6.71, 44.32], [3.96, 1.45, 44.32], [2.2, 4.08, 44.32], [0.46, 9.34, 44.32], [1.33, 8.67, 42.79], [1.32, 3.41, 42.78], [4.83, 6.04, 42.79], [3.09, 0.77, 42.79], [1.33, 6.71, 42.79], [1.33, 1.45, 42.79], [4.83, 4.08, 42.78], [3.09, 9.34, 42.79], [3.96, 8.67, 41.25], [3.96, 3.41, 41.25], [2.2, 6.04, 41.25], [0.45, 0.77, 41.25], [3.96, 6.71, 41.25], [3.96, 1.45, 41.25], [2.2, 4.08, 41.25], [0.46, 9.34, 41.25], [1.33, 8.67, 39.71], [1.32, 3.41, 39.71], [4.83, 6.04, 39.72], [3.09, 0.77, 39.71], [1.33, 6.71, 39.72], [1.33, 1.45, 39.71], [4.83, 4.08, 39.71], [3.09, 9.34, 39.72], [3.96, 8.67, 38.18], [3.95, 3.41, 38.18], [2.2, 6.04, 38.18], [0.46, 0.78, 38.18], [3.95, 6.71, 38.18], [3.96, 1.45, 38.18], [2.19, 4.08, 38.17], [0.46, 9.34, 38.17], [1.35, 8.67, 36.63], [1.3, 3.4, 36.64], [4.82, 6.04, 36.65], [3.09, 0.77, 36.64], [1.32, 6.71, 36.65], [1.33, 1.45, 36.64], [4.81, 4.07, 36.66], [3.11, 9.34, 36.66], [3.97, 8.7, 35.08], [3.94, 3.42, 35.09], [2.19, 6.04, 35.1], [0.47, 0.78, 35.09], [3.93, 6.75, 35.11], [3.99, 1.47, 35.08], [2.19, 4.08, 35.07], [0.47, 9.34, 35.05], [1.48, 8.6, 33.63], [1.18, 3.35, 33.65], [4.95, 5.96, 33.78], [2.99, 0.68, 33.72], [1.31, 6.75, 33.6], [1.37, 1.51, 33.62], [4.84, 4.19, 33.69], [3.08, 9.42, 33.67]], "largest_force_eV_per_A": 0.051}, "notes_on_the_results": {"known_limit": "Our DFT code often warns that a k-mesh, which is shifted off Γ, lacks the crystal's symmetry. For 107 bulk crystals with that warning, the HSE06 gaps were within 0.1 eV of VASP's. Its effect on the slabs is untested. ", "warnings": ["Cu₂ZnGeS₄'s bare levels, and so the dipole, are those of its partly filled plane, and may be far from a real surface's. So may the line-up, where the crystals hardly bond.", "The joined cell has rearranged, moving an atom of Cu in Cu₂ZnGeS₄ by 2.1 Å, and another search could end elsewhere."]}, "run_times": ["structure search with the learned potential PET-MAD and D3 (176 atoms): 687 s on 16 vCPUs (AMD EPYC).", "r²SCAN+rVV10 potentials and edges of a bulk crystal in our DFT code, 2 runs (8 atoms): 7 to 9 s each on 16 vCPUs (AMD EPYC).", "HSE06 band edges of a bulk crystal in our DFT code, 2 runs (8 atoms): 6 to 18 s each on 16 vCPUs (AMD EPYC).", "r²SCAN+rVV10 relaxation of a slab in our DFT code, 3 runs (80 to 176 atoms): 71 to 699 s each on 16 vCPUs (AMD EPYC, Intel Xeon).", "r²SCAN+rVV10 single point of a slab in our DFT code, 3 runs (80 to 176 atoms): 23 to 224 s each on 16 vCPUs (AMD EPYC, Intel Xeon)."]}